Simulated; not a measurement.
{"formula": "Li2MnSiS4", "space_group": "Pna2_1", "property": "magnetic ground state among collinear orders", "method": {"name": "r²SCAN", "program": "dft", "known_error": "On insulators without a U in our tests, it told rightly whether a magnet has a net moment or is an antiferromagnet in 124 of 135, missed measured ordered moments by 0.4 μB on average, and gave an order to 9 of 22 that really have none. Its competing phases and elements may have used any of our builds. Put on one zero, their energies agreed within 0.13 meV per atom in nine of ten, but about one magnetic run in fifty ended in another state."}, "notes": ["The moments are spins alone, and a site's is that within a sphere whose radius is about 0.4 of its atom's shortest bond."], "caution": "Some of these results are doubtful; see the notes after them.", "values": {"magnetic_order": "antiferromagnetic", "kind_of_order_is_decided_in_this_method": true, "net_moment_μB_per_formula_unit": 0.0, "site_moments_μB": {"Mn": [4.2, -4.2]}, "list_of_orders": [{"order": "the ground state's order (spins opposed in half of the Mn–Mn pairs at 5.29 Å, half at 5.51 Å and all at 6.25 Å)", "energy_meV_per_magnetic_atom": -6.7}, {"order": "spins opposed in none of the Mn–Mn pairs at 5.29 Å, all at 5.51 Å and none at 6.25 Å", "energy_meV_per_magnetic_atom": -5.4}, {"order": "spins opposed in all of the Mn–Mn pairs at 5.29 Å, none at 5.51 Å and none at 6.25 Å", "energy_meV_per_magnetic_atom": -4.5}, {"order": "spins opposed in all of the Mn–Mn pairs at 5.29 Å, half at 5.51 Å and none at 6.25 Å", "energy_meV_per_magnetic_atom": -3.7}, {"order": "parallel spins", "energy_meV_per_magnetic_atom": 0}]}, "structure": {"cell": {"a": 13.192, "b": 7.808, "c": 6.246}, "sites": [["Li", "4a", 0.0764, 0.2435, 0], ["Li", "4a", 0.1611, 0.999, 0.4941], ["Mn", "4a", 0.1617, 0.49, 0.4926], ["Si", "4a", 0.089, 0.7433, 0.9934], ["S", "4a", 0.0634, 0.2456, 0.6064], ["S", "4a", 0.093, 0.7441, 0.652], ["S", "4a", 0.1625, 0.5171, 0.1055], ["S", "4a", 0.1628, 0.9693, 0.1064]], "relaxed_in": "r²SCAN", "starting_structure": "a guess, made by putting other elements into another crystal's structure, and relaxing or resizing it with learned potentials"}, "ground_state": {"method": "r²SCAN", "program": "dft", "energy_above_hull_meV_per_atom": 0}, "notes_on_the_results": {"notes": ["By their coarse meshes of k-points, the list's energies can be several meV off.", "Spins are opposed in half of the Mn–Mn pairs at 5.29 Å and in half at 5.51 Å.", "This is the lowest state found from ten collinear starts. The list's distances and energies, per Mn, are from rougher runs with fewer k-points, on the structure relaxed from parallel spins. With the full k-points, and relaxed only where that promised a gain, this state lies 6.7 meV per Mn below parallel spins. Relaxing this order promised next to no gain, so its structure is the one to which the parallel start relaxed. The list leaves out further states, from −3.1 up.", "Without a U, the gap in r²SCAN of a compound with moments on an open d shell can be several times too narrow."]}}